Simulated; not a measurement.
{"material": "Ruddlesden–Popper Sr₂ZrO₄, stress-free", "wanted": "its energy against competing phases", "series": ["Ruddlesden–Popper Sr₂MO₄, stress-free: M changes", "Ruddlesden–Popper A₂ZrO₄, stress-free: A changes", "Ruddlesden–Popper Srₙ₊₁ZrₙO₃ₙ₊₁, stress-free: n changes"], "method": "Plane-wave PAW DFT in VASP 6.6.1 (a patched build, r10), at 0 K and without spin, in a neutral periodic cell, Sr₈Zr₄O₁₆. It has a cutoff of 600 eV, mostly the GW potentials, a correction for Pulay stress, and 8 k-points, moved a quarter of a step off Γ. The learned potential PET-MAD searched for distortions from 34 shaken starts, and PBEsol relaxed its lowest 3 minima and went on from the lowest. Each functional relaxed the atoms and the lattice itself, and went on downhill wherever a vibration at Γ was unstable, alone or with a strain, whose stiffness was taken from the learned potential. So only distortions with this cell's period were tried. Each other phase has its own search and relaxations, in a cell and on a k-mesh of its own. HSE06's energies are for the r²SCAN+rVV10 structures, as PBEsol's on a fine k-mesh plus the hybrid's change from it on a coarse one.", "definitions": "A formula unit is that of the undoped host, Sr₂ZrO₄, with its share of any added or missing atoms. Energies have no zero-point or thermal part, and no surfaces. A cell's framework is the bonds of the cations on Zr's sites, up to 1.3 times each one's mean length. The cell counts as its phase while it keeps most of the ideal framework's bonds, gains few others, and keeps roughly its shape, so it may be tilted, distorted, or rebuilt around a dopant. Coordinations are Hoppe's effective ones. Other compounds of these elements, which weren't tried, may lie lower.", "known_errors": ["These energies have no check against measurements for such oxides.", "In four cases, finer k-meshes moved these energies by up to 1.5 meV per formula unit (6% of that difference), and HSE06's by up to 4 meV (1% of that one).", "The learned potential slightly favours polar forms. Of the first 135 cells that were searched again from another seed, two ended lower, by 1 and 4 meV per formula unit. "], "a_formula_unit_could_split_into": {"perovskite SrZrO₃": 1.0, "rock-salt SrO": 1.0}, "its energy over the compounds into which it could split, in meV per formula unit": {"r²SCAN+rVV10": 139.7, "PBEsol": 83.4, "LDA": 133.6, "HSE06": 64.6, "methods_agree_on_the_sign": "yes"}, "each_phase_in_r²SCAN+rVV10": {"Ruddlesden–Popper": {"space_group": "P4_2/ncm", "a_b_c_A": [4.14, 4.14, 12.509], "volume_per_formula_unit_A3": 107.2, "mean_bond_A_and_coordination": {"Sr": [2.614, 6.3], "Zr": [2.09, 6.0]}, "framework's_bonds": {"ideal": 24, "lost": 0, "new": 0}, "largest_shift_from_an_ideal_site_A": 0.42, "HSE06_gap_eV": 4.95}, "perovskite SrZrO₃": {"space_group": "Pnma", "a_b_c_A": [4.103, 4.103, 4.095], "volume_per_formula_unit_A3": 68.93, "mean_bond_A_and_coordination": {"Sr": [2.671, 7.8], "Zr": [2.097, 6.0]}, "framework's_bonds": {"ideal": 24, "lost": 0, "new": 0}, "largest_shift_from_an_ideal_site_A": 0.45, "HSE06_gap_eV": 5.35}, "rock-salt SrO": {"space_group": "Fm-3m", "a_b_c_A": [5.142, 5.142, 5.142], "volume_per_formula_unit_A3": 33.99, "mean_bond_A_and_coordination": {"Sr": [2.571, 6.0]}, "framework's_bonds": {"ideal": 48, "lost": 0, "new": 0}, "largest_shift_from_an_ideal_site_A": 0.0, "HSE06_gap_eV": 4.81}}, "run_times": ["a search with the learned potential PET-MAD, 3 runs (16 to 28 atoms): 47 to 80 s each on 16 vCPUs (AMD EPYC, Intel Xeon).", "PBEsol relaxation in VASP, 8 runs (16 to 28 atoms): 110 to 441 s each on 16 vCPUs (AMD EPYC).", "PBEsol forces on displaced atoms in VASP, 5 runs (16 to 28 atoms): 356 to 882 s each on 16 vCPUs (AMD EPYC, Intel Xeon).", "r²SCAN+rVV10 relaxation in VASP, 3 runs (16 to 28 atoms): 877 to 946 s each on 16 vCPUs (AMD EPYC).", "PBEsol permittivity and Born charges by perturbation theory in VASP, 4 runs (16 to 28 atoms): 721 to 1,167 s each on 16 vCPUs (AMD EPYC, Intel Xeon).", "r²SCAN+rVV10 forces on displaced atoms in VASP, 5 runs (16 to 28 atoms): 724 to 1,210 s each on 16 vCPUs (AMD EPYC, Intel Xeon).", "r²SCAN+rVV10 relaxation under constant forces in VASP (28 atoms): 921 s on 16 vCPUs (AMD EPYC).", "r²SCAN+rVV10 levels on a fine mesh in VASP (28 atoms): 519 s on 16 vCPUs (AMD EPYC).", "PBEsol relaxation under constant forces in VASP (28 atoms): 249 s on 16 vCPUs (AMD EPYC).", "PBEsol levels on a fine mesh in VASP, 4 runs (16 to 28 atoms): 141 to 287 s each on 16 vCPUs (AMD EPYC, Intel Xeon).", "LDA relaxation in VASP, 3 runs (16 to 28 atoms): 265 to 429 s each on 16 vCPUs (AMD EPYC).", "LDA forces on displaced atoms in VASP, 4 runs (16 to 28 atoms): 158 to 730 s each on 16 vCPUs (AMD EPYC, Intel Xeon).", "LDA permittivity and Born charges by perturbation theory in VASP (28 atoms): 1,628 s on 16 vCPUs (Intel Xeon).", "LDA relaxation under constant forces in VASP (28 atoms): 196 s on 16 vCPUs (AMD EPYC).", "LDA levels on a fine mesh in VASP (28 atoms): 319 s on 16 vCPUs (AMD EPYC).", "HSE06 single point in VASP, 3 runs (16 to 28 atoms): 338 to 1,367 s each on 32 vCPUs (AMD EPYC).", "dielectric-dependent hybrid single point in VASP (28 atoms): 998 s on 32 vCPUs (Intel Xeon)."]}